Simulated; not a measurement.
{"series": "Single impacts of Ar on bare Si(100), with buckled dimers (p(2×2)), along the normal, aimed at a point 0.1 Å from the highest Si atom", "what_changes": "the impact's energy", "about": "These values are gathered from the members' own records, and the series may have further members that aren't given here. A pair of members is compared in the methods that have both. The methods disagree on it if two put it in opposite orders, each by more than any stated margin, and it's otherwise too close to tell if one is within that margin. Signs are counted likewise. A percentage is null where the mean size is within the margin. Agreement between methods doesn't show that they're right.", "quantities": [{"quantity": "the share of its energy that the projectile takes away, in %", "methods_and_checks": ["Each value is from one trajectory of a neutral atom into a slab at rest, by Born–Oppenheimer dynamics in VASP in the functional that is named. It hasn't been checked against measurements. The periodic cells are small, which can change what leaves and the damage. Such cells were tested against much larger ones with Ar, on a learned potential. Where either cell lost an atom off its top, both lost as many in about 70%. The counts of broken bonds differed by 28% of their mean. Bonds are judged by distance."], "members": [{"member": "15 eV", "note": "In r²SCAN: The Ar is reflected, and keeps 0.79 eV (5.3% of its energy). Nothing else leaves within 517 fs. Its own record lists a doubt.", "r²SCAN": 5.3}, {"member": "25 eV", "note": "In r²SCAN: The Ar is reflected, and keeps 0.88 eV (3.5% of its energy). Nothing else leaves within 443 fs. Once relaxed, atoms of the slab that have moved by over 1 Å: 4 Si (the deepest began 4.1 Å beneath the host's top). The furthest move is 3.58 Å. Bonds between its remaining atoms that are broken: 4 Si–Si. New ones: 8 Si–Si (2.27 to 2.73 Å). Its own record lists a doubt.", "r²SCAN": 3.5}, {"member": "35 eV", "note": "In r²SCAN: The Ar is reflected, and keeps 1.11 eV (3.2% of its energy). Nothing else leaves within 459 fs. Once relaxed, atoms of the slab that have moved by over 1 Å: 4 Si (the deepest began 5.5 Å beneath the host's top), of which 3 took a like atom's place. The furthest move is 4.54 Å. Bonds between its remaining atoms that are broken: 11 Si–Si. New ones: 18 Si–Si (2.26 to 2.76 Å). Its own record lists a doubt.", "r²SCAN": 3.2}, {"member": "50 eV", "note": "In r²SCAN: The Ar is reflected, and keeps 1.15 eV (2.3% of its energy). Nothing else leaves within 529 fs. Once relaxed, atoms of the slab that have moved by over 1 Å: 4 Si (the deepest began 5.5 Å beneath the host's top), of which 2 took a like atom's place. The furthest move is 4.53 Å. Bonds between its remaining atoms that are broken: 11 Si–Si. New ones: 17 Si–Si (2.32 to 2.76 Å). Its own record lists a doubt.", "r²SCAN": 2.3}, {"member": "75 eV", "note": "In r²SCAN: The Ar is reflected, and keeps 1.14 eV (1.5% of its energy). Nothing else leaves within 456 fs. Once relaxed, atoms of the slab that have moved by over 1 Å: 8 Si (the deepest began 8.3 Å beneath the host's top), of which 2 took a like atom's place. The furthest move is 5.48 Å. Bonds between its remaining atoms that are broken: 15 Si–Si. New ones: 26 Si–Si (2.26 to 2.76 Å). Its own record lists a doubt.", "r²SCAN": 1.5}]}, {"quantity": "the projectile's greatest depth beneath the host's highest atom, in Å", "methods_and_checks": ["Each value is from one trajectory of a neutral atom into a slab at rest, by Born–Oppenheimer dynamics in VASP in the functional that is named. It hasn't been checked against measurements."], "members": [{"member": "15 eV", "note": "Its own record lists a doubt.", "r²SCAN": -0.37}, {"member": "25 eV", "note": "Its own record lists a doubt.", "r²SCAN": 0.12}, {"member": "35 eV", "note": "Its own record lists a doubt.", "r²SCAN": 0.31}, {"member": "50 eV", "note": "Its own record lists a doubt.", "r²SCAN": 0.54}, {"member": "75 eV", "note": "Its own record lists a doubt.", "r²SCAN": 0.78}]}, {"quantity": "the greatest kinetic energy of any of the slab's atoms, in eV", "methods_and_checks": ["Each value is from one trajectory of a neutral atom into a slab at rest, by Born–Oppenheimer dynamics in VASP in the functional that is named. It hasn't been checked against measurements."], "members": [{"member": "15 eV", "note": "Its own record lists a doubt.", "r²SCAN": 10.1}, {"member": "25 eV", "note": "Its own record lists a doubt.", "r²SCAN": 19.01}, {"member": "35 eV", "note": "Its own record lists a doubt.", "r²SCAN": 28.23}, {"member": "50 eV", "note": "Its own record lists a doubt.", "r²SCAN": 42.29}, {"member": "75 eV", "note": "Its own record lists a doubt.", "r²SCAN": 65.89}]}, {"quantity": "the potential energy at the step with the greatest force on the projectile, in eV", "methods_and_checks": ["Single points in VASP on structures from one r²SCAN trajectory for each member, counted from the slab at rest and the projectile far away. All the methods share those structures, and what an impact leaves is partly chance, so their agreement doesn't make a jump between members a trend. No such energy has been checked against a measurement."], "members": [{"member": "15 eV", "note": "Its own record lists a doubt.", "r²SCAN": 5.77, "r²SCAN+rVV10": 5.64, "PBEsol": 5.33, "RPBE": 6.21}, {"member": "25 eV", "note": "Its own record lists a doubt.", "r²SCAN": 9.76, "r²SCAN+rVV10": 9.63, "PBEsol": 9.28, "RPBE": 10.27}, {"member": "35 eV", "note": "Its own record lists a doubt.", "r²SCAN": 13.77, "r²SCAN+rVV10": 13.63, "PBEsol": 13.24, "RPBE": 14.29, "HSE06": 13.96}, {"member": "50 eV", "note": "Its own record lists a doubt.", "r²SCAN": 20.04, "r²SCAN+rVV10": 19.91, "PBEsol": 19.45, "RPBE": 20.61}, {"member": "75 eV", "note": "Its own record lists a doubt.", "r²SCAN": 29.7, "r²SCAN+rVV10": 29.57, "PBEsol": 29.0, "RPBE": 30.29}], "agreement": {"margin": 0.2, "all methods": {"on_each_member's_sign": {"agree": 5, "disagree": 0}, "on_each_pair's_order": {"agree": 10, "disagree": 0}}, "r²SCAN+rVV10 against r²SCAN": {"on_each_member's_sign": {"agree": 5, "disagree": 0}, "on_each_pair's_order": {"agree": 10, "disagree": 0}, "mean_difference": -0.132, "mean_absolute_difference_as_percent_of_the_mean_size": 0.8, "mean_absolute_difference_in_changes_between_members_as_percent_of_their_mean_size": 0.0}, "PBEsol against r²SCAN": {"on_each_member's_sign": {"agree": 5, "disagree": 0}, "on_each_pair's_order": {"agree": 10, "disagree": 0}, "mean_difference": -0.548, "mean_absolute_difference_as_percent_of_the_mean_size": 3.5, "mean_absolute_difference_in_changes_between_members_as_percent_of_their_mean_size": 1.1}, "RPBE against r²SCAN": {"on_each_member's_sign": {"agree": 5, "disagree": 0}, "on_each_pair's_order": {"agree": 10, "disagree": 0}, "mean_difference": 0.526, "mean_absolute_difference_as_percent_of_the_mean_size": 3.3, "mean_absolute_difference_in_changes_between_members_as_percent_of_their_mean_size": 0.6}}}, {"quantity": "the lasting energy of the relaxed slab and of all that left it, in eV", "methods_and_checks": ["Single points in VASP on structures from one r²SCAN trajectory for each member, counted from the slab at rest and the projectile far away. All the methods share those structures, and what an impact leaves is partly chance, so their agreement doesn't make a jump between members a trend. No such energy has been checked against a measurement. The periodic cells are small, which can change what leaves and the damage. Such cells were tested against much larger ones with Ar, on a learned potential. Where either cell lost an atom off its top, both lost as many in about 70%. The counts of broken bonds differed by 28% of their mean. Bonds are judged by distance."], "members": [{"member": "15 eV", "note": "It's left out, since the impact seems to leave a free electron, whose energy the k-points would overstate. Its own record lists a doubt."}, {"member": "25 eV", "note": "One k-point couples the damage to its periodic images, so each method's value includes +0.86 eV, by which a shifted 2×2 mesh changes r²SCAN's on the same structures. Its own record lists a doubt.", "r²SCAN": 4.21, "r²SCAN+rVV10": 4.09, "PBEsol": 2.67, "RPBE": 3.72}, {"member": "35 eV", "note": "One k-point couples the damage to its periodic images, so each method's value includes +1.08 eV, by which a shifted 2×2 mesh changes r²SCAN's on the same structures. Its own record lists a doubt.", "r²SCAN": 5.94, "r²SCAN+rVV10": 5.79, "PBEsol": 4.32, "RPBE": 5.47}, {"member": "50 eV", "note": "One k-point couples the damage to its periodic images, so each method's value includes +1.23 eV, by which a shifted 2×2 mesh changes r²SCAN's on the same structures. Its own record lists a doubt.", "r²SCAN": 6.51, "r²SCAN+rVV10": 6.37, "PBEsol": 4.74, "RPBE": 5.97}, {"member": "75 eV", "note": "One k-point couples the damage to its periodic images, so each method's value includes +1.90 eV, by which a shifted 2×2 mesh changes r²SCAN's on the same structures. Its own record lists a doubt.", "r²SCAN": 10.95, "r²SCAN+rVV10": 10.7, "PBEsol": 8.06, "RPBE": 9.9}], "agreement": {"margin": 0.3, "all methods": {"on_each_member's_sign": {"agree": 4, "disagree": 0}, "on_each_pair's_order": {"agree": 6, "disagree": 0}}, "r²SCAN+rVV10 against r²SCAN": {"on_each_member's_sign": {"agree": 4, "disagree": 0}, "on_each_pair's_order": {"agree": 6, "disagree": 0}, "mean_difference": -0.165, "mean_absolute_difference_as_percent_of_the_mean_size": 2.4, "mean_absolute_difference_in_changes_between_members_as_percent_of_their_mean_size": 1.9}, "PBEsol against r²SCAN": {"on_each_member's_sign": {"agree": 4, "disagree": 0}, "on_each_pair's_order": {"agree": 6, "disagree": 0}, "mean_difference": -1.95, "mean_absolute_difference_as_percent_of_the_mean_size": 28.3, "mean_absolute_difference_in_changes_between_members_as_percent_of_their_mean_size": 20.2}, "RPBE against r²SCAN": {"on_each_member's_sign": {"agree": 4, "disagree": 0}, "on_each_pair's_order": {"agree": 6, "disagree": 0}, "mean_difference": -0.637, "mean_absolute_difference_as_percent_of_the_mean_size": 9.2, "mean_absolute_difference_in_changes_between_members_as_percent_of_their_mean_size": 8.6}}}]}